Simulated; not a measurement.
{"formula": "Y4N2Te3", "space_group": "Pnna", "property": "effective masses", "method": {"name": "r²SCAN+rVV10 without spin–orbit coupling or phonons, as the bare bands' conductivity masses, averaged over each edge's carriers at 300 K", "program": "Our DFT code and BoltzTraP2 26.3.1", "known_error": "In our tests against HSE06 with spin–orbit coupling, r²SCAN's mean masses were 8% off for the electrons of 12 semiconductors and 13% off for the holes of nine, which were mostly too light."}, "notes": ["A carrier's mass is the harmonic mean over directions.", "The distance to the next band is the least at one k-point, among the states within 0.1 eV of the edge.", "Spin–orbit coupling on its heavy atoms can change the masses markedly.", "Coordinates of k are in the reciprocal axes of the conventional cell.", "The remaining notes are on the crystal's structure and ground state.", "The gap in r²SCAN+rVV10 is typically 20 to 30% too narrow, by our tests."], "structure": {"cell": {"a": 7.246, "b": 11.605, "c": 11.001}, "sites": [["Y", "8e", 0.0238, 0.091, 0.1773], ["Y", "8e", 0.1648, 0.6531, 0.1182], ["N", "4c", 0.25, 0, 0.2746], ["N", "4d", 0.1556, 0.25, 0.25], ["Te", "4c", 0.25, 0, 0.6087], ["Te", "8e", 0.13, 0.1614, 0.9178]], "relaxed_in": "r²SCAN+rVV10", "starting_structure": "a guess, made by putting other elements into another crystal's structure, and relaxing or resizing it with learned potentials"}, "values": {"electron_mass_mₑ": 1.3, "electron_masses_by_direction_mₑ": {"along a": 0.85, "along c": 1.6, "along b": 2.1}, "electron_density_of_states_mass_mₑ": 2.9, "effective_density_of_conduction_states_at_300_K_per_cm3": 1.3e+20, "conduction_bottom_at": "near k = (0.27, 0.33, 0)", "distance_to_the_next_conduction_band_eV": 0.0, "hole_mass_mₑ": 0.46, "hole_masses_by_direction_mₑ": {"along b": 0.19, "along c": 1.2, "along a": 3.1}, "hole_density_of_states_mass_mₑ": 0.81, "effective_density_of_valence_states_at_300_K_per_cm3": 1.8e+19, "valence_top_at": "Γ", "distance_to_the_next_valence_band_eV": 0.15}, "ground_state": {"method": "r²SCAN+rVV10", "program": "our DFT code", "energy_above_hull_meV_per_atom": 1, "magnetic_order": "none"}, "notes_on_the_results": {"notes": ["The remaining notes are on the crystal's structure and ground state.", "Only estimates put some other structures of this formula higher, so one may still be lower. They rest on stored DFT results in our DFT code's r²SCAN and VASP's r²SCAN+rVV10, shifted by a fit to the scale of our DFT code's r²SCAN+rVV10. Only the shift depends on structures that a learned potential relaxed."]}, "run_times": {"this_property": ["Our DFT code, r²SCAN+rVV10 single point with band energies, 7 runs (36 atoms, 12 k-points): from 9 s (bands at 1 k-point) to 5.0 min (bands at 245 k-points) on 16 vCPUs (Intel Xeon), summing to 16 min.", "BoltzTraP2, band interpolation and Boltzmann transport (36 atoms, 9 bands, 590 irreducible k-points): 7 s on 4 vCPUs (Intel Xeon).", "Together these used 4.4 vCPU-hours."]}}